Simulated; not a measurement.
{"formula": "BaSe2F10", "space_group": "C2/c", "property": "Bader charges", "method": {"name": "r²SCAN+rVV10, with Bader's analysis of the density", "program": "our DFT code", "known_error": "In our tests on over 100 crystals, our DFT code's and VASP's mean charges of an element differed by 0.01 e in the median, and by about 0.3 e at most, in perchlorates, where our DFT code's match a calculation with all the electrons."}, "notes": ["Sites are numbered by element in the order of the structure's list, and are given only where an element's atoms differ by 0.05 e or more.", "A Bader charge is not an oxidation state: in a salt it's usually smaller, and in an alloy it also counts how the atoms share the space.", "Our own script averages the atoms' charges, and gives any maximum of the density on a bond between two like atoms of a non-metal or metalloid to those atoms.", "The remaining notes are on the crystal's structure and ground state.", "The gap of a halide in r²SCAN+rVV10 is typically 25 to 35% too narrow, by our tests."], "structure": {"cell": {"a": 16.616, "b": 4.703, "c": 10.054, "beta": 112.97}, "sites": [["Ba", "4e", 0, 0.0431, 0.25], ["Se", "8f", 0.1563, 0.4237, 0.5705], ["F", "8f", 0.058, 0.2469, 0.5496], ["F", "8f", 0.0783, 0.4422, 0.8786], ["F", "8f", 0.112, 0.2989, 0.1521], ["F", "8f", 0.1699, 0.0979, 0.4744], ["F", "8f", 0.1985, 0.2433, 0.7399]], "relaxed_in": "r²SCAN+rVV10", "starting_structure": "a guess, made by putting other elements into another crystal's structure, and relaxing or resizing it with learned potentials"}, "values": {"mean_charges_e": {"Ba": 1.79, "Se": 2.45, "F": -0.67}, "charges_of_unlike_sites_e": {"F1": -0.65, "F2": -0.71, "F3": -0.67, "F4": -0.68, "F5": -0.64}, "mean_basin_volumes_Å3": {"Ba": 22.7, "Se": 11.7, "F": 13.5}}, "ground_state": {"method": "r²SCAN+rVV10", "program": "our DFT code", "energy_above_hull_meV_per_atom": 0, "magnetic_order": "none"}, "run_times": {"this_property": ["Our DFT code, r²SCAN+rVV10 single point with Bader charges (26 atoms, 108 k-points): 21 s on 16 vCPUs (AMD EPYC)."]}}